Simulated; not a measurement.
{"series": "Ordered monolayers: R = octyl; Si–H* + R–CH=CH₂ → Si–CH₂CH₂R*", "what_changes": "the face", "about": "These values are gathered from the members' own records, and the series may have further members that aren't given here. A pair of members is compared in the methods that have both. The methods disagree on it if two put it in opposite orders, each by more than any stated margin, and it's otherwise too close to tell if one is within that margin. Signs are counted likewise. A percentage is null where the mean size is within the margin. Agreement between methods doesn't show that they're right.", "quantities": [{"quantity": "the energy of the equation, per molecule, in eV", "methods_and_checks": ["Plane-wave PAW DFT in VASP 6.6.1, at 0 K with no vibrations. rev-vdW-DF2 relaxed the structures, and r²SCAN+rVV10, optB88-vdW and BEEF-vdW are single points on those. Each member's value is that of its density nearest to close packing, of up to three, leaving out any so crowded that a sparser layer is over 0.1 eV lower per molecule and lower even per area, and if possible any with an unbound molecule. Its note gives that density, which also moves its values. These calculations missed our marks against measured monolayers, as their changes of work function are off by 69 to 87%, mostly too negative, and their energies are unchecked. A second, harder search of 55 random layers found a packing over 0.1 eV lower for 3 of them, by up to 0.3 eV (16%). It moved their changes of work function, which depend strongly on the packing, by about 0.14 eV (12%) on average, and by up to 1.6 eV."], "members": [{"member": "Si(100)-(2×1), with one H on each dimer atom", "note": "At 3.38 molecules per nm².", "rev-vdW-DF2": -2.04, "r²SCAN+rVV10": -2.13, "optB88-vdW": -2.32, "BEEF-vdW": -1.58}, {"member": "Si(110), with one H on each top Si atom", "note": "At 4.79 molecules per nm².", "rev-vdW-DF2": -1.92, "r²SCAN+rVV10": -1.99, "optB88-vdW": -2.2, "BEEF-vdW": -1.57}, {"member": "Si(111), with one H on each top Si atom", "note": "At 3.91 molecules per nm².", "rev-vdW-DF2": -2.02, "r²SCAN+rVV10": -2.1, "optB88-vdW": -2.3, "BEEF-vdW": -1.69}], "agreement": {"margin": 0.1, "all methods": {"on_each_member's_sign": {"agree": 3, "disagree": 0}, "on_each_pair's_order": {"agree": 0, "disagree": 0, "too_close_to_tell": 3}}, "r²SCAN+rVV10 against rev-vdW-DF2": {"on_each_member's_sign": {"agree": 3, "disagree": 0}, "on_each_pair's_order": {"agree": 1, "disagree": 0, "too_close_to_tell": 2}, "mean_difference": -0.08, "mean_absolute_difference_as_percent_of_the_mean_size": 4.0, "mean_absolute_difference_in_changes_between_members_as_percent_of_their_mean_size": null}, "optB88-vdW against rev-vdW-DF2": {"on_each_member's_sign": {"agree": 3, "disagree": 0}, "on_each_pair's_order": {"agree": 1, "disagree": 0, "too_close_to_tell": 2}, "mean_difference": -0.28, "mean_absolute_difference_as_percent_of_the_mean_size": 14.0, "mean_absolute_difference_in_changes_between_members_as_percent_of_their_mean_size": null}, "BEEF-vdW against rev-vdW-DF2": {"on_each_member's_sign": {"agree": 3, "disagree": 0}, "on_each_pair's_order": {"agree": 0, "disagree": 0, "too_close_to_tell": 3}, "mean_difference": 0.38, "mean_absolute_difference_as_percent_of_the_mean_size": 19.1, "mean_absolute_difference_in_changes_between_members_as_percent_of_their_mean_size": null}}}, {"quantity": "the change of work function, in eV", "methods_and_checks": ["Plane-wave PAW DFT in VASP 6.6.1, at 0 K with no vibrations. rev-vdW-DF2 relaxed the structures, and r²SCAN+rVV10, optB88-vdW and BEEF-vdW are single points on those. Each member's value is that of its density nearest to close packing, of up to three, leaving out any so crowded that a sparser layer is over 0.1 eV lower per molecule and lower even per area, and if possible any with an unbound molecule. Its note gives that density, which also moves its values. These calculations missed our marks against measured monolayers, as their changes of work function are off by 69 to 87%, mostly too negative, and their energies are unchecked. A second, harder search of 55 random layers found a packing over 0.1 eV lower for 3 of them, by up to 0.3 eV (16%). It moved their changes of work function, which depend strongly on the packing, by about 0.14 eV (12%) on average, and by up to 1.6 eV."], "members": [{"member": "Si(100)-(2×1), with one H on each dimer atom", "note": "At 3.38 molecules per nm².", "rev-vdW-DF2": -0.71, "r²SCAN+rVV10": -0.7, "optB88-vdW": -0.71, "BEEF-vdW": -0.71}, {"member": "Si(110), with one H on each top Si atom", "note": "At 4.79 molecules per nm².", "rev-vdW-DF2": -0.75, "r²SCAN+rVV10": -0.75, "optB88-vdW": -0.74, "BEEF-vdW": -0.73}, {"member": "Si(111), with one H on each top Si atom", "note": "At 3.91 molecules per nm².", "rev-vdW-DF2": -0.74, "r²SCAN+rVV10": -0.73, "optB88-vdW": -0.74, "BEEF-vdW": -0.74}], "agreement": {"margin": 0.3, "all methods": {"on_each_member's_sign": {"agree": 3, "disagree": 0}, "on_each_pair's_order": {"agree": 0, "disagree": 0, "too_close_to_tell": 3}}, "r²SCAN+rVV10 against rev-vdW-DF2": {"on_each_member's_sign": {"agree": 3, "disagree": 0}, "on_each_pair's_order": {"agree": 0, "disagree": 0, "too_close_to_tell": 3}, "mean_difference": 0.00667, "mean_absolute_difference_as_percent_of_the_mean_size": 0.9, "mean_absolute_difference_in_changes_between_members_as_percent_of_their_mean_size": null}, "optB88-vdW against rev-vdW-DF2": {"on_each_member's_sign": {"agree": 3, "disagree": 0}, "on_each_pair's_order": {"agree": 0, "disagree": 0, "too_close_to_tell": 3}, "mean_difference": 0.00333, "mean_absolute_difference_as_percent_of_the_mean_size": 0.5, "mean_absolute_difference_in_changes_between_members_as_percent_of_their_mean_size": null}, "BEEF-vdW against rev-vdW-DF2": {"on_each_member's_sign": {"agree": 3, "disagree": 0}, "on_each_pair's_order": {"agree": 0, "disagree": 0, "too_close_to_tell": 3}, "mean_difference": 0.00667, "mean_absolute_difference_as_percent_of_the_mean_size": 0.9, "mean_absolute_difference_in_changes_between_members_as_percent_of_their_mean_size": null}}}]}